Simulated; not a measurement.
{"material": "I-42m Cu₂CdSnTe₄(101) on P4₂/nmc HfO₂(101)", "family": "junctions of semiconductors and insulators", "design": {"substrate": "HfO2 P4_2/nmc", "film": "Cu2CdSnTe4", "fit": 1}, "method": "One abrupt interface between two stoichiometric slabs in vacuum, at 0 K, with the film strained to the substrate. Indices are on the axes of each space group's standard setting. Each crystal was relaxed beforehand in r²SCAN+rVV10 in VASP. The learned potential PET-MAD ranked its faces and endings, and with D3 chose the arrangement, and but for magnetic metals and some other magnets set the film's thinning and inner displacements and each slab's far face, which DFT holds as they are. r²SCAN+rVV10 in our DFT code (PAW, 480 eV, dipole correction) relaxed up to 6 Å on each side of the interface, and the same atoms of each slab alone, for up to three pairs of endings. The values are those of the pair with the highest work of separation less the cost of its two cuts, which is the potential's less what the bare slabs gain in DFT. Band edges are those of the unstrained bulk crystals in HSE06, plus any spin–orbit shift from r²SCAN in VASP, lined up by the atoms' potentials in each slab's middle, and followed to the interface along any field there.", "check_against_measurements": {"summary": "The valence offsets were compared with published measurements on 103 pairs, whatever face was measured, and the conduction offsets on 40, many of them derived from measured gaps. They were 0.91 and 0.93 eV off (root mean square). Half of the valence offsets were within 0.38 eV, but 19 missed by over 1 eV, and the worst by 3.9 eV. Sorted afterwards, those with a face that is said to be made neutral by a partly filled plane, or with a warning of a field, did no better than predicting no change, and those with a gap of over 6 eV were about 1.2 eV off. The work and the dipole are unchecked. About a fifth of the library was added after this comparison: most of its magnets, ordered alloys and semimetals, every crystal of over 24 atoms, and those with Pr, Nd or a noble gas.", "properties": {"valence offset": {"bar": "missed, with a mean error in a change of 0.92 eV, against a bar of 0.35 and 1.76 for predicting no change", "least_change_taken_as_resolved": "0.95 eV"}, "conduction offset": {"bar": "missed, with a mean error in a change of 0.70 eV, against a bar of 0.35 and 1.42 for predicting no change", "least_change_taken_as_resolved": "0.95 eV"}}}, "known_limit": "Our DFT code often warns that a k-mesh, which is shifted off Γ, lacks the crystal's symmetry. For 107 bulk crystals with that warning, the HSE06 gaps were within 0.1 eV of VASP's. Its effect on the slabs is untested.", "warnings": ["Spin–orbit coupling may close or invert Cu₂CdSnTe₄'s gap, which these edges don't allow for, so they may be out by a few tenths of an eV.", "Nothing tests how far the two crystals would react in time, or whether this interface could be grown. Other faces, endings or oxygen contents can give very different values."], "caution": "Some of these results are doubtful; see the notes after them.", "substrate": {"formula": "HfO2", "space_group": "P4_2/nmc", "lattice_lengths_A": [3.564, 3.564, 5.152], "face": "(101)", "cells_in_the_ending": 1, "outer_planes_before_relaxing": "O₂, Hf₂ at 0.9 Å, O₂ at 1.6 Å, O₂ at 3.1 Å", "on_the_relaxed_bare_face": "each element's outermost atom lies at a depth of 0.0 Å for O and 0.8 Å for Hf", "hse06_gap_eV": 6.3, "r2scan_rvv10_gap_without_spin_orbit_coupling_eV": 5.16, "spin_orbit_coupling_included": true, "bare_ionisation_energy_eV": 8.32, "bare_electron_affinity_eV": 2.02}, "film": {"formula": "Cu2CdSnTe4", "space_group": "I-42m", "lattice_lengths_A": [6.214, 6.214, 12.35], "face": "(101)", "cells_in_the_ending": 1, "outer_planes_before_relaxing": "Te, Sn at 0.6 Å, Te at 1.2 Å, Cu at 2.0 Å", "on_the_relaxed_bare_face": "each element's outermost atom lies at a depth of 0.0 Å for Te, 1.1 Å for Sn, 1.9 Å for Cu and 3.2 Å for Cd", "note": "The lattice lengths are the unstrained crystal's, and the bare levels the strained film's.", "hse06_gap_eV": 0.51, "r2scan_rvv10_gap_without_spin_orbit_coupling_eV": 0.17, "spin_orbit_coupling_included": true, "bare_ionisation_energy_eV": 5.18, "bare_electron_affinity_eV": 4.67}, "fit": "2 cells of Cu₂CdSnTe₄(101) on 4 of HfO₂(101), with [010] along [10-1], in 89.3 Å² and 232 atoms; the film is strained by +3.1% and +0.8% in the plane and −1.7% along its normal", "values": {"valence_offset_eV": 3.55, "conduction_offset_eV": -2.24, "work_of_separation_J_per_m2": 0.55, "shortest_distance_across_A": 2.02, "interface_dipole_eV": 0.4, "alignment": "straddling (type I), with the lower conduction edge in Cu₂CdSnTe₄ and the higher valence edge in Cu₂CdSnTe₄"}, "standard_errors": {}, "definitions": {"valence_offset_eV": "The film's valence edge less the substrate's.", "conduction_offset_eV": "The film's conduction edge less the substrate's.", "work_of_separation_J_per_m2": "The energy to part the interface into two relaxed slabs, with the film still strained.", "shortest_distance_across_A": "The shortest distance between an atom of the substrate and one of the film.", "interface_dipole_eV": "How far joining raises the film's levels against the substrate's, from where a common vacuum level puts them."}, "search": ["the learned potential PET-MAD, with D3's dispersion, relaxed 32 placings of 2 pairs of endings, and has a work of separation of 0.56 J/m² for this one", "HfO₂ ends, before relaxing and in one cell of its face, in O₂, Hf₂ at 0.9 Å, O₂ at 1.6 Å, O₂ at 3.1 Å", "Cu₂CdSnTe₄ ends, before relaxing and in one cell of its face, in Te, Sn at 0.6 Å, Te at 1.2 Å, Cu at 2.0 Å"], "other_endings": ["in the same DFT with Cu₂CdSnTe₄ ending in Cu, Te at 0.8 Å, Cd at 1.4 Å, Te at 2.0 Å, which ranks 0.08 J/m² behind: valence offset +3.44 eV, conduction offset −2.35 eV, dipole +0.31 eV and work of separation 0.47 J/m², with a bare ionisation energy of 5.19 eV for Cu₂CdSnTe₄ and Cu–O nearest across (its joined cell's furthest atom, of Cu, moved 0.70 Å; less sure, for a rearranged bare slab)"], "bonding": "shortest distance across 2.02 Å (Sn–O, the film's atom first); contacts within 1.17 times their covalent radii and 0.7 Å of both atoms' shortest: Sn–O 1.1 per nm² at 2.02 Å, Te–Hf 2.2 per nm² at 2.95–3.23 Å", "structure": {"cell_A": [[0.0, 6.265, 0.0], [-14.257, 0.0, 0.0], [0.0, 0.0, 56.0]], "symbols": "O O Hf Hf O O O O Hf Hf O O O O Hf Hf O O O O Hf Hf O O O O Hf Hf O O O O Hf Hf O O O O Hf Hf O O O O Hf Hf O O O O Hf Hf O O O O Hf Hf O O O O Hf Hf O O O O Hf Hf O O O O Hf Hf O O O O Hf Hf O O O O Hf Hf O O O O Hf Hf O O O O Hf Hf O O O O Hf Hf O O O O Hf Hf O O O O Hf Hf O O O O Hf Hf O O O O Hf Hf O O O O Hf Hf O O O O Hf Hf O O O O Hf Hf O O O O Hf Hf O O O O Hf Hf O O O O Hf Hf O O Cu Te Cd Te Cu Te Sn Te Cu Te Cd Te Cu Te Sn Te Cu Te Cd Te Cu Te Sn Te Cu Te Cd Te Cu Te Sn Te Cu Te Cd Te Cu Te Sn Te Cu Te Cd Te Cu Te Sn Te Cu Te Cd Te Cu Te Sn Te Cu Te Cd Te Cu Te Sn Te", "substrate_atoms": 168, "positions_from_the_learned_potential_A": [[-8.93, 5.68, 6.94], [-10.69, 2.24, 7.14], [-10.68, 4.52, 7.87], [-8.92, 1.3, 7.77], [-8.91, 3.64, 8.45], [-10.7, 0.11, 8.7], [-8.91, 1.51, 9.84], [-10.69, 4.26, 10.1], [-10.69, 0.28, 10.74], [-8.91, 3.38, 10.7], [-8.91, 5.68, 11.32], [-10.69, 2.15, 11.59], [-8.91, 3.57, 12.78], [-10.69, 0.02, 13.06], [-10.69, 2.3, 13.66], [-8.91, 5.43, 13.66], [-8.91, 1.45, 14.25], [-10.69, 4.17, 14.53], [-8.91, 5.59, 15.71], [-10.69, 2.05, 16.0], [-10.69, 4.33, 16.59], [-8.91, 1.2, 16.59], [-8.91, 3.47, 17.18], [-10.69, 6.2, 17.46], [-8.91, 1.36, 18.64], [-10.69, 4.08, 18.93], [-10.69, 0.09, 19.52], [-8.91, 3.22, 19.52], [-8.91, 5.5, 20.11], [-10.69, 1.96, 20.39], [-8.9, 3.36, 21.59], [-10.7, 6.11, 21.95], [-10.71, 2.06, 22.4], [-8.91, 5.2, 22.53], [-8.95, 1.32, 23.2], [-10.67, 3.81, 23.39], [-9.12, 5.4, 24.58], [-10.73, 1.68, 25.29], [-10.71, 3.96, 25.45], [-8.74, 1.05, 25.29], [-8.81, 3.16, 25.95], [-10.56, 5.4, 26.91], [-5.36, 5.68, 6.94], [-7.13, 2.24, 7.14], [-7.12, 4.52, 7.87], [-5.35, 1.3, 7.77], [-5.34, 3.64, 8.45], [-7.13, 0.11, 8.7], [-5.35, 1.51, 9.84], [-7.13, 4.26, 10.1], [-7.13, 0.28, 10.74], [-5.35, 3.38, 10.7], [-5.35, 5.68, 11.32], [-7.13, 2.15, 11.59], [-5.35, 3.57, 12.78], [-7.13, 0.02, 13.06], [-7.13, 2.3, 13.66], [-5.35, 5.43, 13.66], [-5.35, 1.45, 14.25], [-7.13, 4.17, 14.53], [-5.35, 5.59, 15.71], [-7.13, 2.05, 16.0], [-7.13, 4.33, 16.59], [-5.35, 1.2, 16.59], [-5.35, 3.47, 17.18], [-7.13, 6.2, 17.46], [-5.35, 1.36, 18.64], [-7.13, 4.08, 18.93], [-7.13, 0.09, 19.52], [-5.35, 3.22, 19.52], [-5.35, 5.5, 20.11], [-7.13, 1.96, 20.39], [-5.41, 3.38, 21.62], [-7.16, 6.17, 21.94], [-7.11, 2.16, 22.47], [-5.36, 5.27, 22.42], [-5.28, 1.27, 23.08], [-7.22, 4.05, 23.39], [-5.34, 5.39, 24.48], [-7.02, 1.92, 24.66], [-7.09, 4.21, 25.45], [-5.24, 1.02, 25.26], [-5.29, 3.25, 26.02], [-7.15, 6.16, 26.14], [-1.8, 5.68, 6.94], [-3.56, 2.24, 7.14], [-3.55, 4.52, 7.87], [-1.79, 1.3, 7.77], [-1.78, 3.64, 8.45], [-3.57, 0.11, 8.7], [-1.79, 1.51, 9.84], [-3.56, 4.26, 10.1], [-3.56, 0.28, 10.74], [-1.78, 3.38, 10.7], [-1.78, 5.68, 11.32], [-3.56, 2.15, 11.59], [-1.78, 3.57, 12.78], [-3.56, 0.02, 13.06], [-3.56, 2.3, 13.66], [-1.78, 5.43, 13.66], [-1.78, 1.45, 14.25], [-3.56, 4.17, 14.53], [-1.78, 5.59, 15.71], [-3.56, 2.05, 16.0], [-3.56, 4.33, 16.59], [-1.78, 1.2, 16.59], [-1.78, 3.47, 17.18], [-3.56, 6.2, 17.46], [-1.78, 1.36, 18.64], [-3.56, 4.08, 18.93], [-3.56, 0.09, 19.52], [-1.78, 3.22, 19.52], [-1.78, 5.5, 20.11], [-3.56, 1.96, 20.39], [-1.72, 3.43, 21.59], [-3.61, 6.04, 21.81], [-3.51, 2.16, 22.45], [-1.78, 5.33, 22.46], [-1.8, 1.19, 22.7], [-3.51, 4.01, 23.34], [-1.81, 5.52, 24.56], [-3.41, 1.86, 24.74], [-3.57, 4.23, 25.38], [-1.85, 0.94, 25.74], [-1.84, 3.41, 26.17], [-3.67, 6.11, 26.29], [-12.49, 5.68, 6.94], [-14.26, 2.24, 7.14], [-14.24, 4.52, 7.87], [-12.48, 1.3, 7.77], [-12.47, 3.64, 8.45], [-0.01, 0.11, 8.7], [-12.48, 1.51, 9.84], [-14.25, 4.26, 10.1], [-14.26, 0.28, 10.74], [-12.48, 3.38, 10.7], [-12.47, 5.68, 11.32], [-14.26, 2.15, 11.59], [-12.47, 3.57, 12.78], [0.0, 0.02, 13.06], [0.0, 2.3, 13.66], [-12.47, 5.43, 13.66], [-12.47, 1.45, 14.25], [0.0, 4.17, 14.53], [-12.47, 5.59, 15.71], [0.0, 2.05, 16.0], [0.0, 4.33, 16.59], [-12.47, 1.2, 16.59], [-12.47, 3.47, 17.18], [0.0, 6.2, 17.46], [-12.47, 1.36, 18.64], [0.0, 4.08, 18.93], [0.0, 0.09, 19.52], [-12.47, 3.22, 19.52], [-12.47, 5.5, 20.11], [0.0, 1.96, 20.39], [-12.47, 3.36, 21.6], [-14.17, 6.11, 21.91], [-0.05, 2.15, 22.45], [-12.47, 5.18, 22.53], [-12.49, 1.36, 23.22], [-14.22, 4.04, 23.41], [-12.22, 5.42, 24.57], [-0.28, 1.84, 24.71], [-0.09, 4.17, 25.43], [-12.71, 1.05, 25.28], [-12.64, 3.16, 25.96], [-14.13, 6.05, 26.21], [-2.8, 5.27, 48.24], [-8.48, 0.38, 49.06], [-6.69, 1.78, 47.57], [-3.92, 0.96, 47.25], [-1.85, 2.57, 46.73], [-7.12, 4.0, 45.87], [-4.77, 5.48, 45.23], [-2.47, 3.98, 44.64], [-7.66, 2.36, 43.9], [-5.71, 0.83, 43.12], [-3.37, 2.35, 42.52], [-8.17, 3.94, 41.93], [-6.23, 5.49, 41.16], [-4.25, 3.99, 40.39], [-1.93, 5.5, 39.79], [-6.74, 0.84, 39.21], [-4.78, 2.36, 38.45], [-2.83, 0.83, 37.67], [-7.62, 5.48, 37.06], [-5.29, 3.94, 36.47], [-3.35, 5.49, 35.71], [-8.5, 0.86, 34.93], [-6.18, 2.37, 34.34], [-3.86, 0.84, 33.76], [-1.92, 2.38, 32.99], [-7.12, 3.91, 32.24], [-4.81, 5.54, 31.57], [-2.42, 4.08, 31.12], [-7.54, 2.18, 30.32], [-5.91, 0.49, 29.25], [-3.58, 2.34, 29.25], [-7.58, 4.23, 28.74], [-9.92, 2.14, 48.24], [-1.35, 3.51, 49.06], [-13.81, 4.92, 47.57], [-11.05, 4.09, 47.25], [-8.98, 5.7, 46.73], [-14.25, 0.87, 45.87], [-11.9, 2.35, 45.23], [-9.6, 0.85, 44.64], [-0.53, 5.5, 43.9], [-12.84, 3.96, 43.12], [-10.5, 5.48, 42.52], [-1.04, 0.81, 41.93], [-13.35, 2.36, 41.16], [-11.38, 0.86, 40.39], [-9.06, 2.37, 39.79], [-13.87, 3.98, 39.21], [-11.91, 5.5, 38.45], [-9.96, 3.96, 37.67], [-0.49, 2.35, 37.06], [-12.42, 0.81, 36.47], [-10.47, 2.36, 35.71], [-1.37, 3.99, 34.93], [-13.31, 5.5, 34.34], [-10.99, 3.98, 33.76], [-9.09, 5.57, 32.91], [-14.22, 0.85, 32.25], [-11.95, 2.42, 31.54], [-9.68, 0.83, 30.88], [-0.38, 5.5, 30.28], [-12.8, 3.95, 29.36], [-10.29, 5.13, 28.87], [-1.22, 1.08, 28.62]], "relaxed_positions_A": [[-8.93, 5.68, 6.94], [-10.69, 2.24, 7.14], [-10.68, 4.52, 7.87], [-8.92, 1.3, 7.77], [-8.91, 3.64, 8.45], [-10.7, 0.11, 8.7], [-8.91, 1.51, 9.84], [-10.69, 4.26, 10.1], [-10.69, 0.28, 10.74], [-8.91, 3.38, 10.7], [-8.91, 5.68, 11.32], [-10.69, 2.15, 11.59], [-8.91, 3.57, 12.78], [-10.69, 0.02, 13.06], [-10.69, 2.3, 13.66], [-8.91, 5.43, 13.66], [-8.91, 1.45, 14.25], [-10.69, 4.17, 14.53], [-8.91, 5.59, 15.71], [-10.69, 2.05, 16.0], [-10.69, 4.33, 16.59], [-8.91, 1.2, 16.59], [-8.91, 3.47, 17.18], [-10.69, 6.2, 17.46], [-8.91, 1.36, 18.64], [-10.69, 4.08, 18.93], [-10.69, 0.09, 19.52], [-8.91, 3.22, 19.52], [-8.91, 5.5, 20.11], [-10.69, 1.96, 20.39], [-8.89, 3.37, 21.58], [-10.7, 6.11, 21.93], [-10.71, 2.06, 22.41], [-8.91, 5.2, 22.54], [-8.94, 1.32, 23.18], [-10.67, 3.83, 23.37], [-9.11, 5.42, 24.57], [-10.73, 1.68, 25.23], [-10.72, 3.98, 25.44], [-8.74, 1.07, 25.28], [-8.83, 3.16, 25.88], [-10.59, 5.43, 26.87], [-5.36, 5.68, 6.94], [-7.13, 2.24, 7.14], [-7.12, 4.52, 7.87], [-5.35, 1.3, 7.77], [-5.34, 3.64, 8.45], [-7.13, 0.11, 8.7], [-5.35, 1.51, 9.84], [-7.13, 4.26, 10.1], [-7.13, 0.28, 10.74], [-5.35, 3.38, 10.7], [-5.35, 5.68, 11.32], [-7.13, 2.15, 11.59], [-5.35, 3.57, 12.78], [-7.13, 0.02, 13.06], [-7.13, 2.3, 13.66], [-5.35, 5.43, 13.66], [-5.35, 1.45, 14.25], [-7.13, 4.17, 14.53], [-5.35, 5.59, 15.71], [-7.13, 2.05, 16.0], [-7.13, 4.33, 16.59], [-5.35, 1.2, 16.59], [-5.35, 3.47, 17.18], [-7.13, 6.2, 17.46], [-5.35, 1.36, 18.64], [-7.13, 4.08, 18.93], [-7.13, 0.09, 19.52], [-5.35, 3.22, 19.52], [-5.35, 5.5, 20.11], [-7.13, 1.96, 20.39], [-5.41, 3.39, 21.61], [-7.17, 6.16, 21.92], [-7.11, 2.18, 22.48], [-5.37, 5.27, 22.43], [-5.29, 1.26, 23.06], [-7.21, 4.07, 23.39], [-5.31, 5.39, 24.48], [-7.01, 1.93, 24.65], [-7.09, 4.22, 25.48], [-5.25, 1.03, 25.26], [-5.28, 3.24, 26.01], [-7.12, 6.19, 26.11], [-1.8, 5.68, 6.94], [-3.56, 2.24, 7.14], [-3.55, 4.52, 7.87], [-1.79, 1.3, 7.77], [-1.78, 3.64, 8.45], [-3.57, 0.11, 8.7], [-1.79, 1.51, 9.84], [-3.56, 4.26, 10.1], [-3.56, 0.28, 10.74], [-1.78, 3.38, 10.7], [-1.78, 5.68, 11.32], [-3.56, 2.15, 11.59], [-1.78, 3.57, 12.78], [-3.56, 0.02, 13.06], [-3.56, 2.3, 13.66], [-1.78, 5.43, 13.66], [-1.78, 1.45, 14.25], [-3.56, 4.17, 14.53], [-1.78, 5.59, 15.71], [-3.56, 2.05, 16.0], [-3.56, 4.33, 16.59], [-1.78, 1.2, 16.59], [-1.78, 3.47, 17.18], [-3.56, 6.2, 17.46], [-1.78, 1.36, 18.64], [-3.56, 4.08, 18.93], [-3.56, 0.09, 19.52], [-1.78, 3.22, 19.52], [-1.78, 5.5, 20.11], [-3.56, 1.96, 20.39], [-1.72, 3.43, 21.58], [-3.61, 6.03, 21.8], [-3.52, 2.16, 22.46], [-1.78, 5.33, 22.47], [-1.8, 1.18, 22.67], [-3.51, 4.01, 23.34], [-1.81, 5.52, 24.55], [-3.41, 1.84, 24.7], [-3.56, 4.25, 25.38], [-1.85, 0.95, 25.76], [-1.84, 3.38, 26.13], [-3.65, 6.11, 26.3], [-12.49, 5.68, 6.94], [-14.26, 2.24, 7.14], [-14.24, 4.52, 7.87], [-12.48, 1.3, 7.77], [-12.47, 3.64, 8.45], [-0.01, 0.11, 8.7], [-12.48, 1.51, 9.84], [-14.25, 4.26, 10.1], [-14.26, 0.28, 10.74], [-12.48, 3.38, 10.7], [-12.47, 5.68, 11.32], [-14.26, 2.15, 11.59], [-12.47, 3.57, 12.78], [0.0, 0.02, 13.06], [0.0, 2.3, 13.66], [-12.47, 5.43, 13.66], [-12.47, 1.45, 14.25], [0.0, 4.17, 14.53], [-12.47, 5.59, 15.71], [0.0, 2.05, 16.0], [0.0, 4.33, 16.59], [-12.47, 1.2, 16.59], [-12.47, 3.47, 17.18], [0.0, 6.2, 17.46], [-12.47, 1.36, 18.64], [0.0, 4.08, 18.93], [0.0, 0.09, 19.52], [-12.47, 3.22, 19.52], [-12.47, 5.5, 20.11], [0.0, 1.96, 20.39], [-12.47, 3.36, 21.59], [-14.17, 6.1, 21.89], [-0.06, 2.15, 22.46], [-12.46, 5.19, 22.52], [-12.49, 1.35, 23.19], [-14.22, 4.04, 23.4], [-12.23, 5.42, 24.55], [-0.28, 1.82, 24.66], [-0.09, 4.19, 25.42], [-12.71, 1.06, 25.27], [-12.65, 3.15, 25.91], [-14.14, 6.06, 26.19], [-2.79, 5.23, 48.21], [-8.47, 0.34, 49.04], [-6.68, 1.74, 47.54], [-3.91, 0.92, 47.23], [-1.84, 2.53, 46.7], [-7.11, 3.96, 45.84], [-4.76, 5.44, 45.21], [-2.46, 3.94, 44.62], [-7.65, 2.32, 43.87], [-5.7, 0.78, 43.1], [-3.36, 2.31, 42.49], [-8.16, 3.9, 41.9], [-6.22, 5.45, 41.13], [-4.24, 3.95, 40.36], [-1.92, 5.46, 39.77], [-6.74, 0.8, 39.19], [-4.77, 2.32, 38.42], [-2.82, 0.78, 37.64], [-7.61, 5.44, 37.04], [-5.28, 3.9, 36.45], [-3.34, 5.45, 35.68], [-8.49, 0.82, 34.9], [-6.17, 2.32, 34.31], [-3.86, 0.8, 33.73], [-1.93, 2.36, 32.93], [-7.14, 3.83, 32.2], [-4.89, 5.47, 31.63], [-2.42, 4.12, 31.1], [-7.55, 2.13, 30.24], [-5.83, 0.5, 29.26], [-3.48, 2.14, 29.5], [-7.65, 4.17, 28.66], [-9.92, 2.1, 48.21], [-1.34, 3.47, 49.04], [-13.8, 4.87, 47.54], [-11.04, 4.05, 47.23], [-8.97, 5.66, 46.7], [-14.24, 0.83, 45.84], [-11.89, 2.31, 45.21], [-9.59, 0.8, 44.62], [-0.52, 5.45, 43.87], [-12.83, 3.92, 43.1], [-10.49, 5.44, 42.49], [-1.03, 0.77, 41.9], [-13.34, 2.32, 41.13], [-11.37, 0.82, 40.36], [-9.05, 2.32, 39.77], [-13.86, 3.93, 39.19], [-11.9, 5.45, 38.42], [-9.95, 3.92, 37.64], [-0.48, 2.31, 37.04], [-12.41, 0.77, 36.45], [-10.46, 2.32, 35.68], [-1.36, 3.95, 34.9], [-13.3, 5.46, 34.31], [-10.98, 3.93, 33.73], [-9.06, 5.52, 32.89], [-14.21, 0.8, 32.22], [-11.94, 2.39, 31.54], [-9.66, 0.81, 30.86], [-0.31, 5.42, 30.25], [-12.76, 3.86, 29.3], [-10.29, 5.14, 28.85], [-1.14, 1.06, 28.62]], "largest_force_eV_per_A": 0.079}, "notes_on_the_results": {"warnings": ["The crystals have begun to react or mix, and the values include that. These atoms have lost at least half of their shortest bonds to their own crystal, and are bonded to the other: 1 O of HfO₂ (from Hf to Sn)."]}, "run_times": ["structure search with the learned potential PET-MAD and D3 (232 atoms): 740 s on 16 vCPUs (AMD EPYC).", "r²SCAN+rVV10 potentials and edges of a bulk crystal in our DFT code, 2 runs (6 to 8 atoms): 4 to 8 s each on 16 vCPUs (AMD EPYC).", "HSE06 band edges of a bulk crystal in our DFT code, 2 runs (6 to 8 atoms): 7 to 22 s each on 16 vCPUs (AMD EPYC, Intel Xeon).", "r²SCAN+rVV10 relaxation of a slab in our DFT code, 6 runs (64 to 232 atoms): 122 to 3,910 s each on 16 vCPUs (AMD EPYC, Intel Xeon).", "r²SCAN+rVV10 single point of a slab in our DFT code, 5 runs (64 to 232 atoms): 81 to 991 s each on 16 vCPUs (AMD EPYC, Intel Xeon)."]}